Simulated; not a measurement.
{"series": "Paramagnetic vanadium on a site of a group-IV crystal, at the charge -1, with S = 1", "what_changes": "the host or the site, and with them perhaps the atom that holds the spin", "about": "These values are gathered from the members' own records, and the series may have further members that aren't given here. A pair of members is compared in the methods that have both. The methods disagree on it if two put it in opposite orders, each by more than any stated margin, and it's otherwise too close to tell if one is within that margin. Signs are counted likewise. A percentage is null where the mean size is within the margin. Agreement between methods doesn't show that they're right.", "quantities": [{"quantity": "the net spin in the space that is nearer to the guest than to any other atom, in electrons", "methods_and_checks": ["These are calculated by DFT in VASP, in HSE06, a dielectric-dependent PBE0, r²SCAN and PBEsol, all at HSE06's static structure, with no spin–orbit coupling. Even in the hybrids, a small isotropic part can be off by tens of per cent or more for that reason, as each record's tests on radicals show. Each cell has one k-point. For the same spin density a coupling goes as 1/S. Against measured couplings, HSE06's median error in size was 7% for nuclei other than transition-metal guests' own, which passed our check, and 39% for those, which missed it: d³ and d⁵ ions were too small, and the d⁷ and d⁸ ions of Co, Ni and Cu too large."], "members": [{"member": "V_C(-1) in diamond", "HSE06": 1.691, "DD-PBE0": 1.653, "r²SCAN": 1.608, "PBEsol": 1.528}, {"member": "V_Ge(-1) in germanium", "HSE06": 2.303, "DD-PBE0": 2.143, "r²SCAN": 2.197, "PBEsol": 2.058}, {"member": "V_Si(-1) in 3C-SiC", "note": "its own record has a further note", "HSE06": 1.869, "DD-PBE0": 1.828, "r²SCAN": 1.759, "PBEsol": 1.167}, {"member": "V_Si(-1) in 4H-SiC", "note": "on the quasi-cubic site of Si", "HSE06": 1.876, "DD-PBE0": 1.832, "r²SCAN": 1.814, "PBEsol": 1.7}, {"member": "V_Si(-1) in SiGe, ordered as zinc blende (the real alloy is random)", "HSE06": 2.306, "DD-PBE0": 2.154, "r²SCAN": 2.195, "PBEsol": 2.016}, {"member": "V_Si(-1) in silicon", "HSE06": 2.235, "DD-PBE0": 2.04, "r²SCAN": 2.055, "PBEsol": 1.815}], "agreement": {"margin": 0.02, "all methods": {"on_each_member's_sign": {"agree": 6, "disagree": 0}, "on_each_pair's_order": {"agree": 12, "disagree": 1, "too_close_to_tell": 2}}, "DD-PBE0 against HSE06": {"on_each_member's_sign": {"agree": 6, "disagree": 0}, "on_each_pair's_order": {"agree": 13, "disagree": 0, "too_close_to_tell": 2}, "mean_difference": -0.105, "mean_absolute_difference_as_percent_of_the_mean_size": 5.1, "mean_absolute_difference_in_changes_between_members_as_percent_of_their_mean_size": 26.4}, "r²SCAN against HSE06": {"on_each_member's_sign": {"agree": 6, "disagree": 0}, "on_each_pair's_order": {"agree": 13, "disagree": 0, "too_close_to_tell": 2}, "mean_difference": -0.109, "mean_absolute_difference_as_percent_of_the_mean_size": 5.3, "mean_absolute_difference_in_changes_between_members_as_percent_of_their_mean_size": 14.3}, "PBEsol against HSE06": {"on_each_member's_sign": {"agree": 6, "disagree": 0}, "on_each_pair's_order": {"agree": 12, "disagree": 1, "too_close_to_tell": 2}, "mean_difference": -0.333, "mean_absolute_difference_as_percent_of_the_mean_size": 16.3, "mean_absolute_difference_in_changes_between_members_as_percent_of_their_mean_size": 73.3}}}, {"quantity": "the isotropic hyperfine coupling of ⁵¹V, in MHz", "methods_and_checks": ["These are calculated by DFT in VASP, in HSE06, a dielectric-dependent PBE0, r²SCAN and PBEsol, all at HSE06's static structure, with no spin–orbit coupling. Even in the hybrids, a small isotropic part can be off by tens of per cent or more for that reason, as each record's tests on radicals show. Each cell has one k-point. For the same spin density a coupling goes as 1/S. Against measured couplings, HSE06's median error in size was 7% for nuclei other than transition-metal guests' own, which passed our check, and 39% for those, which missed it: d³ and d⁵ ions were too small, and the d⁷ and d⁸ ions of Co, Ni and Cu too large."], "members": [{"member": "V_Ge(-1) in germanium", "HSE06": -40.1, "DD-PBE0": -33.9, "PBEsol": -33.3}, {"member": "V_Si(-1) in 3C-SiC", "note": "its own record has a further note", "HSE06": -68.7, "DD-PBE0": -65.5, "PBEsol": -33.6}, {"member": "V_Si(-1) in 4H-SiC", "note": "on the quasi-cubic site of Si", "HSE06": -70.4, "DD-PBE0": -66.8, "PBEsol": -61.1}, {"member": "V_Si(-1) in SiGe, ordered as zinc blende (the real alloy is random)", "HSE06": -40.3, "DD-PBE0": -34.9, "PBEsol": -32.5}, {"member": "V_Si(-1) in silicon", "note": "In PBEsol this coupling differs between the one k-point and a mesh by 10% of the larger.", "HSE06": -29.7, "DD-PBE0": -26.4, "PBEsol": -22.8}]}]}